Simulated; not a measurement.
{"formula": "Rb3CmSb2O6", "space_group": "P-3m1", "property": "effective masses", "method": {"name": "r²SCAN without spin–orbit coupling or phonons, as the bare bands' conductivity masses, averaged over each edge's carriers at 300 K", "program": "The DFT code and BoltzTraP2 26.3.1", "known_error": "We have no test on magnets or on f bands, whose masses depend strongly on the functional."}, "notes": ["A carrier's mass is the harmonic mean over directions.", "The distance to the next band is the least at one k-point, among the states within 0.1 eV of the edge.", "The masses are averaged over magnetic domains.", "The moments are held in their order, which a real crystal may have lost at 300 K. Another order, even of nearly the same energy, can halve or double a heavy mass.", "In reality an actinide's 5f bands are much changed by spin–orbit coupling and by correlation, which are left out, so the figures for any edge that is made of them are only a rough guide.", "The remaining notes are on the crystal's structure and ground state.", "Nearly all the compounds of Cm from which the hull is built are copies of like elements' compounds, so a missing competing phase is likelier than usual.", "The gap in r²SCAN is typically 20 to 30% too narrow, by our tests.", "With spin–orbit coupling a gap in r²SCAN is usually too narrow, so it needn't be nearer the real one than the gap without.", "r²SCAN can choose the wrong magnetic order, or give one to a crystal that really has none."], "values": {"electron_mass_mₑ": 0.91, "electron_masses_by_direction_mₑ": {"in the ab plane": 0.77, "along c": 1.4}, "electron_density_of_states_mass_mₑ": 1.4, "effective_density_of_conduction_states_at_300_K_per_cm3": 4e+19, "distance_to_the_next_conduction_band_of_its_spin_eV": 0.12, "hole_mass_mₑ": 2.6, "hole_masses_by_direction_mₑ": {"in the ab plane": 1.8, "along c": 14}, "hole_density_of_states_mass_mₑ": 2.6, "effective_density_of_valence_states_at_300_K_per_cm3": 1.1e+20, "distance_to_the_next_valence_band_of_its_spin_eV": 0.19}, "structure": {"cell": {"a": 6.213, "c": 7.496}, "sites": [["Rb", "1a", 0, 0, 0], ["Rb", "2d", "1/3", "2/3", 0.3458], ["Cm", "1b", 0, 0, 0.5], ["Sb", "2d", "1/3", "2/3", 0.8102], ["O", "6i", 0.1754, 0.8246, 0.6861]], "relaxed_in": "r²SCAN", "starting_structure": "a guess, made by putting other elements into another crystal's structure, with its cell estimated from like compounds, by learned potentials and a fit to DFT's volumes"}, "ground_state": {"method": "r²SCAN", "program": "dft", "energy_above_hull_meV_per_atom": 0, "magnetic_order": "antiferromagnetic"}, "notes_on_the_results": {"notes": ["The magnetic cell is twice as large as the crystal's primitive cell. That folds the bands, so the next band can be the same one, brought from another wavevector."]}, "run_times": {"this_property": ["r²SCAN single point with band energies, 6 runs (24 atoms, 72 k-points, spin-polarised): from 80 s (bands at 39 k-points) to 6.2 min (bands at 320 k-points) on 16 vCPUs, summing to 18 min.", "BoltzTraP2, band interpolation and Boltzmann transport (24 atoms, 12 bands, 531 irreducible k-points): 4 s on 4 vCPUs (AMD EPYC).", "Together these used 4.9 vCPU-hours."]}}